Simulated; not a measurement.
{"series": "Selective deposition: MoCl₅ [molybdenum pentachloride] on a layer of benzotriazole on each surface", "what_changes": "the surface", "about": "These values are gathered from the members' own records, and the series may have further members that aren't given here. A pair of members is compared in the methods that have both. The methods disagree on it if two put it in opposite orders, each by more than any stated margin, and it's otherwise too close to tell if one is within that margin. Signs are counted likewise. A percentage is null where the mean size is within the margin. Agreement between methods doesn't show that they're right.", "quantities": [{"quantity": "the whole precursor's adsorption energy on the full layer, in eV", "methods_and_checks": ["Plane-wave PAW DFT on slabs in the DFT code. Learned potentials proposed the structures, r²SCAN+rVV10 converged them, and any other method is a single point on those. Energies have no zero-point terms. Each member has the fastest of its searched reactions, by transition-state theory at 250 °C and 10 Pa, so the sort can change along the series. A product can fall back until its by-product leaves, or until a further step uses it up, which is assumed to take a second. An H atom that splits off an arriving molecule on a metal is assumed not to return. The layer is one packing in a small periodic cell, on an ideal slab, and a missing molecule repeats in every cell. A real layer has a range of gaps, and boundaries and dirt, and can spread aside to make room. A co-reactant can also change it, as by hydrolysing a silane's remaining ligands. So these numbers don't say whether a real film grows. No barrier in a layer has been checked against a measurement. Forty cases on layers were searched again, from another seed and with twice the effort. In r²SCAN+rVV10, 76 bound states moved by 0.06 eV on average (5% of the binding), and three were lower by 0.2 to 0.9 eV. 126 reactions' tops moved by 0.15 eV (13% of their mean distance from the gas's level): 12 were lower by 0.2 to 1.3 eV, and 14 higher by 0.2 to 1.0. So the fastest rate at 250 °C moved over a hundredfold on 17 of 75 faces. Both searches share their potentials and their rules for sites, and can miss the same path. These are calculated steps on ideal slabs, and no forecast of whether or where a film grows, even where the methods agree. A rule that we built on such steps called 22 of 50 published cases of selective deposition rightly (44%), where always saying “no selectivity” gets 25."], "members": [{"member": "amorphous Al₂O₃ with 7.2 OH per nm²", "r²SCAN+rVV10": -0.61, "rev-vdW-DF2": -0.53, "optB88-vdW": -0.74, "HSE06-D3(BJ)": -0.71}, {"member": "amorphous SiO₂ with 4.1 OH per nm²", "r²SCAN+rVV10": -0.97, "rev-vdW-DF2": -0.78, "optB88-vdW": -1.05, "HSE06-D3(BJ)": -1.04}, {"member": "bare Mo(110)", "r²SCAN+rVV10": -3.9, "rev-vdW-DF2": -3.14, "optB88-vdW": -3.28}, {"member": "bare W(110)", "r²SCAN+rVV10": -2.26, "rev-vdW-DF2": -1.77, "optB88-vdW": -1.96}]}, {"quantity": "the energy of the fastest reaction's top on the full layer, from the reactants, in eV", "methods_and_checks": ["Plane-wave PAW DFT on slabs in the DFT code. Learned potentials proposed the structures, r²SCAN+rVV10 converged them, and any other method is a single point on those. Energies have no zero-point terms. Each member has the fastest of its searched reactions, by transition-state theory at 250 °C and 10 Pa, so the sort can change along the series. A product can fall back until its by-product leaves, or until a further step uses it up, which is assumed to take a second. An H atom that splits off an arriving molecule on a metal is assumed not to return. The layer is one packing in a small periodic cell, on an ideal slab, and a missing molecule repeats in every cell. A real layer has a range of gaps, and boundaries and dirt, and can spread aside to make room. A co-reactant can also change it, as by hydrolysing a silane's remaining ligands. So these numbers don't say whether a real film grows. No barrier in a layer has been checked against a measurement. Forty cases on layers were searched again, from another seed and with twice the effort. In r²SCAN+rVV10, 76 bound states moved by 0.06 eV on average (5% of the binding), and three were lower by 0.2 to 0.9 eV. 126 reactions' tops moved by 0.15 eV (13% of their mean distance from the gas's level): 12 were lower by 0.2 to 1.3 eV, and 14 higher by 0.2 to 1.0. So the fastest rate at 250 °C moved over a hundredfold on 17 of 75 faces. Both searches share their potentials and their rules for sites, and can miss the same path. These are calculated steps on ideal slabs, and no forecast of whether or where a film grows, even where the methods agree. A rule that we built on such steps called 22 of 50 published cases of selective deposition rightly (44%), where always saying “no selectivity” gets 25."], "members": [{"member": "amorphous Al₂O₃ with 7.2 OH per nm²", "note": "[C₆H₄N₃]* + MoCl₅ → Cl* + [C₆H₄N₃]MoCl₄, where the inhibitor's group is in square brackets. Its top is a constrained structure, and no saddle. Somewhere on its path other bonds changed too, or an inhibitor was pushed up.", "r²SCAN+rVV10": 1.69, "rev-vdW-DF2": 1.66, "optB88-vdW": 1.41, "HSE06-D3(BJ)": 1.73}, {"member": "amorphous SiO₂ with 4.1 OH per nm²", "note": "O–H* + MoCl₅ → O–MoCl₄* + HCl.", "r²SCAN+rVV10": -0.03, "rev-vdW-DF2": 0.13, "optB88-vdW": -0.13, "HSE06-D3(BJ)": 0.02}, {"member": "bare Mo(110)", "note": "MoCl₅ → MoCl₄* + Cl*. It's taken to have no barrier, which DFT didn't test. Somewhere on its path inhibitors have moved across the face, with no barrier calculated for that."}, {"member": "bare W(110)", "note": "MoCl₅ → MoCl₄* + Cl*. Somewhere on its path inhibitors have moved across the face, with no barrier calculated for that.", "r²SCAN+rVV10": -4.62, "rev-vdW-DF2": -4.34, "optB88-vdW": -4.71}]}, {"quantity": "the whole precursor's adsorption energy on the layer with one molecule missing, in eV", "methods_and_checks": ["Plane-wave PAW DFT on slabs in the DFT code. Learned potentials proposed the structures, r²SCAN+rVV10 converged them, and any other method is a single point on those. Energies have no zero-point terms. Each member has the fastest of its searched reactions, by transition-state theory at 250 °C and 10 Pa, so the sort can change along the series. A product can fall back until its by-product leaves, or until a further step uses it up, which is assumed to take a second. An H atom that splits off an arriving molecule on a metal is assumed not to return. The layer is one packing in a small periodic cell, on an ideal slab, and a missing molecule repeats in every cell. A real layer has a range of gaps, and boundaries and dirt, and can spread aside to make room. A co-reactant can also change it, as by hydrolysing a silane's remaining ligands. So these numbers don't say whether a real film grows. No barrier in a layer has been checked against a measurement. Forty cases on layers were searched again, from another seed and with twice the effort. In r²SCAN+rVV10, 76 bound states moved by 0.06 eV on average (5% of the binding), and three were lower by 0.2 to 0.9 eV. 126 reactions' tops moved by 0.15 eV (13% of their mean distance from the gas's level): 12 were lower by 0.2 to 1.3 eV, and 14 higher by 0.2 to 1.0. So the fastest rate at 250 °C moved over a hundredfold on 17 of 75 faces. Both searches share their potentials and their rules for sites, and can miss the same path. These are calculated steps on ideal slabs, and no forecast of whether or where a film grows, even where the methods agree. A rule that we built on such steps called 22 of 50 published cases of selective deposition rightly (44%), where always saying “no selectivity” gets 25."], "members": [{"member": "amorphous Al₂O₃ with 7.2 OH per nm²", "r²SCAN+rVV10": -1.56, "rev-vdW-DF2": -1.35, "optB88-vdW": -1.64, "HSE06-D3(BJ)": -1.54}, {"member": "amorphous SiO₂ with 4.1 OH per nm²", "r²SCAN+rVV10": -0.99, "rev-vdW-DF2": -0.84, "optB88-vdW": -1.09, "HSE06-D3(BJ)": -1.01}, {"member": "bare Mo(110)", "note": "No sound bound state of the whole precursor was found, but a pose reacted as DFT relaxed it."}, {"member": "bare W(110)", "r²SCAN+rVV10": -6.76, "rev-vdW-DF2": -6.2, "optB88-vdW": -6.13}]}, {"quantity": "the energy of the fastest reaction's top on the layer with one molecule missing, from the reactants, in eV", "methods_and_checks": ["Plane-wave PAW DFT on slabs in the DFT code. Learned potentials proposed the structures, r²SCAN+rVV10 converged them, and any other method is a single point on those. Energies have no zero-point terms. Each member has the fastest of its searched reactions, by transition-state theory at 250 °C and 10 Pa, so the sort can change along the series. A product can fall back until its by-product leaves, or until a further step uses it up, which is assumed to take a second. An H atom that splits off an arriving molecule on a metal is assumed not to return. The layer is one packing in a small periodic cell, on an ideal slab, and a missing molecule repeats in every cell. A real layer has a range of gaps, and boundaries and dirt, and can spread aside to make room. A co-reactant can also change it, as by hydrolysing a silane's remaining ligands. So these numbers don't say whether a real film grows. No barrier in a layer has been checked against a measurement. Forty cases on layers were searched again, from another seed and with twice the effort. In r²SCAN+rVV10, 76 bound states moved by 0.06 eV on average (5% of the binding), and three were lower by 0.2 to 0.9 eV. 126 reactions' tops moved by 0.15 eV (13% of their mean distance from the gas's level): 12 were lower by 0.2 to 1.3 eV, and 14 higher by 0.2 to 1.0. So the fastest rate at 250 °C moved over a hundredfold on 17 of 75 faces. Both searches share their potentials and their rules for sites, and can miss the same path. These are calculated steps on ideal slabs, and no forecast of whether or where a film grows, even where the methods agree. A rule that we built on such steps called 22 of 50 published cases of selective deposition rightly (44%), where always saying “no selectivity” gets 25."], "members": [{"member": "amorphous Al₂O₃ with 7.2 OH per nm²", "note": "O–H* + MoCl₅ → O–MoCl₄* + HCl. Its top is a constrained structure, and no saddle. The path was still rising at its top, so the true one may be higher, unless that rise was only the springs' strain. Somewhere on its path other bonds changed too, or an inhibitor was pushed up.", "r²SCAN+rVV10": -0.45, "rev-vdW-DF2": -0.24, "optB88-vdW": -0.55, "HSE06-D3(BJ)": -0.52}, {"member": "amorphous SiO₂ with 4.1 OH per nm²", "note": "O–H* + MoCl₅ → O–MoCl₄* + HCl.", "r²SCAN+rVV10": -0.16, "rev-vdW-DF2": -0.09, "optB88-vdW": -0.3, "HSE06-D3(BJ)": -0.17}, {"member": "bare Mo(110)", "note": "MoCl₅ → MoCl₄* + Cl*, where the product has changes beyond this equation (1 more Cl parted from the Mo). It's taken to have no barrier, which DFT didn't test. Somewhere on its path other bonds changed too, or an inhibitor was pushed up."}, {"member": "bare W(110)", "note": "MoCl₅ → its products* (Mo–Cl parted). It's taken to have no barrier, which DFT didn't test."}]}]}